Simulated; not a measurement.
{"film": "amorphous In–Ga–Zn oxide (In:Ga:Zn = 1:1:4)", "defect": "an oxygen vacancy", "series": "Oxygen vacancies in amorphous In–Ga–Zn oxide (In:Ga:Zn = 1:1:4), from site to site", "method": "Plane-wave PAW DFT in our DFT code, at the one k-point (¼, ¼, ¼) and at the film's own fixed lattice. r²SCAN found the structures, with the middle of a smooth cutoff at 330 eV in the searches and then at 540 eV. HSE06, DD-PBE0 and HISS are single points at those structures, at 510 eV. DD-PBE0 has 1/ε∞ = 0.272 of exact exchange, by the film's calculated ε∞, and HISS is a double range-separated hybrid. An even number of electrons was relaxed without spin, and then tested for a lower magnetic state in r²SCAN, but in the hybrids only at saddles with a narrow gap. \"HSE06, relaxed\" is no single point, but has each structure converged again in HSE06. At each charge DFT relaxed starting structures about the site, and for a full shell that stayed there a learned potential proposed more. The lowest form at the site was taken, which needn't be the lowest in the cell. Where hops were searched, it then settled, step by step, into any lower minimum that it reaches with its electrons kept, either over less than 0.2 eV or, if that minimum is no hop away, by a way no higher than its lowest hop. Values are for the settled form unless they say otherwise. A vacancy lies at that O site of the perfect film which is left over when all O are matched to those by the least movement, so it can move while trapped electrons stay on some of the same metals. An ionised one often settles at another site, and its main level then includes that move. Annealing, which wasn't done, would let an ionised one find lower sites and the glass close up further about it, and so raise its levels. A hop moves an O or H by over 1.5 Å to another site, or changes what an H is bonded to. It keeps any trapped electrons at every minimum and saddle on its way, and in r²SCAN has a barrier back of at least 0.15 eV. Its barrier is r²SCAN's highest saddle over the start, with no zero-point energy or correction for images. Where it has several, those within 0.1 eV of that one were tested too, and some lower ones, as where its prefactor is large. Its rate adds the waiting time over any of them that lengthens the wait by a quarter or more in some method. An untested one may still be the slowest. A rate is along that one way, and counts no time in any minimum but the start. A hop's end may fall further. A single hop may be undone, so these aren't the activation energies of diffusion. Climbing-image nudged elastic bands (NEBs) ran towards the likeliest neighbouring minima. A saddle was sought at each hump, and any that converged was relaxed down both sides, until saddles, or NEBs with no hump, joined the two ends, or a few rounds had run. The lowest hops found are given, with each sort of end in turn. Rates are from harmonic transition-state theory with quantum modes and no thermal expansion, times Skodje and Truhlar's tunnelling factor for a parabolic barrier. A prefactor is one saddle's rate divided by exp(−barrier/kT), so it includes the zero-point energy, which the barrier leaves out. Every method's rate has r²SCAN's prefactor, in which any other mode within 15 cm⁻¹ of zero counts as 15. The modes are the whole cell's, at the lower cutoff. Structures and charges are r²SCAN's. In, Ga and Zn count as bonded to O within 2.65, 2.35 and 2.5 Å, and to H within 2.45, 2.2 and 2.25. A bond to O is broken or made if it passes that by 0.15 Å on both sides. Coordinates are in Å from the O, the vacant site, the H or the middle of two H.", "film's_making": "The film is modelled by 6 cubic, periodic and stoichiometric cells of 156 atoms, with no surface and no hydrogen of their own. A learned potential cooled each from a melt, at 10 K/ps from 1,900 to 700 K, at no pressure. 2 more of this film's cells were dropped for beginning to crystallise. r²SCAN relaxed the cells to zero pressure, though a cube keeps a shear stress of about 1 GPa, and aged them: it put a vacancy (neutral, and +2) or a proton at each O, or a hydride beside each metal atom, relaxed, undid that and relaxed again, and kept any form that was over 0.04 eV lower with no O–O or metal–metal bond. A wider search can still find lower ones. A sputtered or ALD film isn't made so, and its structure may differ.", "known_errors": "At 34 sites r²SCAN's search was repeated with twice the effort and another seed. Of their 50 lowest barriers, 37 stayed within 0.05 eV. The rest moved by a median of 24%, and three several-fold, mostly as the defect began in another form. At the full cutoff and with opposite finite differences, 12 hops' r²SCAN prefactors moved by 0.08 of a decade (root mean square; 20%), but the harmonic approximation itself wasn't tested. Converged again in cells eight times as large, in r²SCAN at the lower cutoff, 61 barriers moved by 0.10 eV (root mean square; 12% of their mean), and most where the defect rearranges the film widely. Nine more had saddles whose filled level lay over r²SCAN's conduction edge or within 0.3 eV of it, and at least four of those ionised. Even with their electrons kept at the defect, the nine fell by 25% on average (17% in HSE06 at those structures), and two by over 75%. At the same structures, 31 r²SCAN barriers differed in VASP by 0.05 eV (root mean square; 6%). Against the RPA at the same structures, 36 barriers of defects with H were on average 12% lower in r²SCAN, and 7 to 8% in HSE06 and DD-PBE0, while HISS's scattered by 12%. For 24 of bare vacancies, the root mean square difference was 5% in HSE06 and DD-PBE0, 10% in r²SCAN and 14% in HISS. ", "lab_check": "We found no measured barrier or rate that is known to be this defect's, so these values are unchecked. Models of films' anneals and transistors' drift that were built on like calculations have missed their tests against measurements.", "cell": {"atoms": "In12 Ga12 Zn48 O84", "side_Å": 12.49, "film's_density_g/cm³": 5.7}, "site": "cell 1, site 80 (InGaZn), an O that was chosen at random, apart from its cell's others", "charges": [{"charge": "+2", "start": {"vacant_O_site_in_the_perfect_film": {"its_metals_(and_how_many_O_each_has)": "Ga at 1.88 Å (5 O), Zn at 1.93 Å (4 O), In at 2.06 Å (5 O)", "Bader_charge_e": -1.28, "electron's_potential_energy_over_the_mean_at_O_eV": 0.28}}, "search": "19 relaxations at neighbouring places, 54 NEBs and 60 saddles", "hops": [{"hop": "the vacancy moves", "saddles_on_the_way": 3, "at_the_highest": "a rearrangement on the way", "film's_change": {"furthest_move": "O by 1.75 Å", "move_over_0.5_Å": "4 O, 4 Zn and 1 Ga", "bonds_broken": "2 Ga–O and 5 Zn–O", "bonds_made": "2 In–O, 2 Ga–O and 4 Zn–O"}, "saddle": {"its_unstable_mode_moves_most": "Zn", "moving_O's_metals": "Ga at 1.84 Å (4 O), Zn at 2.04 Å (4 O), Zn at 2.05 Å (4 O)", "atoms_within_3.5_Å_of_the_moving_O_xyz": "O 0.00 0.00 0.00; Ga -1.75 -0.09 -0.56; Zn 0.44 -1.95 0.43; Zn 0.58 1.83 0.71; Zn 0.47 0.08 -2.63; In -1.23 -0.21 2.42; O -1.90 -1.91 -0.67; O -1.61 0.56 -2.27; O 2.48 1.07 0.92; O -2.65 0.59 0.94; O 0.53 -1.39 2.51; O 2.44 -1.74 0.23; O -0.15 1.66 2.58; In 2.50 -0.72 2.15; O -0.85 3.28 0.36", "imaginary_wavenumber_cm⁻¹": 96}, "end": {"metals_about_the_emptied_site": "GaZn2"}, "end_over_the_start_eV": {"r²SCAN": 0.07, "HSE06": 0.18, "DD-PBE0": 0.18, "HISS": 0.19, "HSE06, relaxed": 0.18}, "barrier_eV": {"r²SCAN": 0.31, "HSE06": 0.39, "DD-PBE0": 0.4, "HISS": 0.46, "HSE06, relaxed": 0.4}, "barrier's_range_across_methods": {"eV": 0.16, "percent_of_their_mean": 40}, "zero-point_change_eV": -0.01, "other_saddles_that_slow_it": [{"over_r²SCAN's_highest_eV": {"r²SCAN": -0.04, "HSE06": 0.03, "DD-PBE0": 0.04, "HISS": 0.09}, "imaginary_wavenumber_cm⁻¹": 66, "zero-point_change_eV": -0.04, "prefactor_THz": {"100 °C": 4.7, "250 °C": 4.0, "400 °C": 3.8}}], "rates": {"100 °C": {"prefactor_THz": 0.68, "log10_of_the_rate_per_second": {"r²SCAN": 7.7, "HSE06": 6.4, "DD-PBE0": 6.3, "HISS": 5.0, "HSE06, relaxed": 6.3}, "range_in_decades": 2.7}, "250 °C": {"prefactor_THz": 0.65, "log10_of_the_rate_per_second": {"r²SCAN": 8.8, "HSE06": 7.9, "DD-PBE0": 7.8, "HISS": 7.0, "HSE06, relaxed": 7.9}, "range_in_decades": 1.8}, "400 °C": {"prefactor_THz": 0.64, "log10_of_the_rate_per_second": {"r²SCAN": 9.5, "HSE06": 8.7, "DD-PBE0": 8.7, "HISS": 8.1, "HSE06, relaxed": 8.7}, "range_in_decades": 1.4}}, "notes": ["Its rates count the other saddle given too, while the barrier and the prefactor beside them are those of r²SCAN's highest alone. A height over it is from single points at both saddles, as the search left them, with spin tested only at a narrow gap. Relaxed HSE06 takes HSE06's."]}, {"hop": "the vacancy moves", "saddles_on_the_way": 3, "at_the_highest": "a rearrangement on the way", "film's_change": {"furthest_move": "O by 2.37 Å", "move_over_0.5_Å": "8 O and 1 Zn", "bonds_broken": "1 In–O, 1 Ga–O and 6 Zn–O", "bonds_made": "2 In–O and 5 Zn–O"}, "saddle": {"its_unstable_mode_moves_most": "O", "moving_O's_metals": "Ga at 1.79 Å (4 O), Zn at 1.89 Å (4 O)", "atoms_within_3.5_Å_of_the_moving_O_xyz": "O 0.00 0.00 0.00; Ga -1.61 -0.78 0.07; Zn 0.44 0.99 1.55; O -1.97 -0.64 -1.73; Zn -0.05 -1.05 -2.52; Zn -1.30 1.38 -2.07; O 2.29 0.16 1.74; O 0.37 0.82 -2.84; O -2.57 -0.16 1.55; O -0.85 2.67 1.25; Zn 1.97 1.45 -1.90; O -1.66 -2.64 0.25; O 1.83 2.63 -0.40; In 3.11 -1.01 0.04; Zn 0.12 -3.07 1.20; O 2.97 -0.12 -1.71; O -0.41 0.77 3.34; O 2.03 -2.63 0.96; Ga 0.25 3.45 -0.13", "imaginary_wavenumber_cm⁻¹": 84}, "end": {"metals_about_the_emptied_site": "InGaZn2"}, "end_over_the_start_eV": {"r²SCAN": -0.02, "HSE06": 0.03, "DD-PBE0": 0.01, "HISS": -0.12}, "barrier_eV": {"r²SCAN": 0.57, "HSE06": 0.63, "DD-PBE0": 0.63, "HISS": 0.65, "HSE06, relaxed": 0.63}, "barrier's_range_across_methods": {"eV": 0.08, "percent_of_their_mean": 13}, "zero-point_change_eV": -0.01, "rates": {"100 °C": {"prefactor_THz": 8.2, "log10_of_the_rate_per_second": {"r²SCAN": 5.2, "HSE06": 4.5, "DD-PBE0": 4.4, "HISS": 4.1, "HSE06, relaxed": 4.4}, "range_in_decades": 1.1}, "250 °C": {"prefactor_THz": 8.5, "log10_of_the_rate_per_second": {"r²SCAN": 7.5, "HSE06": 6.9, "DD-PBE0": 6.9, "HISS": 6.7, "HSE06, relaxed": 6.8}, "range_in_decades": 0.8}, "400 °C": {"prefactor_THz": 8.7, "log10_of_the_rate_per_second": {"r²SCAN": 8.7, "HSE06": 8.3, "DD-PBE0": 8.2, "HISS": 8.1, "HSE06, relaxed": 8.2}, "range_in_decades": 0.6}}, "notes": ["At the end, relaxing in HSE06 led to another structure, with a move of 1.5 Å, so that has no value."]}, {"hop": "the vacancy moves", "saddles_on_the_way": 3, "film's_change": {"furthest_move": "O by 1.59 Å", "move_over_0.5_Å": "6 O and 1 Zn", "bonds_broken": "2 In–O, 1 Ga–O and 3 Zn–O", "bonds_made": "3 In–O and 2 Zn–O"}, "saddle": {"its_unstable_mode_moves_most": "O", "moving_O's_metals": "Ga at 1.78 Å (4 O), Zn at 1.90 Å (4 O)", "atoms_within_3.5_Å_of_the_moving_O_xyz": "O 0.00 0.00 0.00; Ga 0.42 -1.26 1.20; Zn 1.12 1.07 -1.11; O -0.13 0.95 -2.64; In -0.71 1.45 2.34; O -0.51 -0.68 2.80; In -0.48 -1.08 -2.69; O 2.07 -1.31 2.01; O 0.27 -3.06 0.95; O -3.14 -0.91 -0.41; O 1.53 2.94 -0.68; O 2.77 0.47 -1.91; O 1.77 2.19 2.07", "imaginary_wavenumber_cm⁻¹": 172}, "end": {"metals_about_the_emptied_site": "InGaZn2"}, "end_over_the_start_eV": {"r²SCAN": 0.37, "HSE06": 0.4, "DD-PBE0": 0.37, "HISS": 0.19, "HSE06, relaxed": 0.41}, "barrier_eV": {"r²SCAN": 0.82, "HSE06": 0.92, "DD-PBE0": 0.91, "HISS": 0.86, "HSE06, relaxed": 0.92}, "barrier's_range_across_methods": {"eV": 0.11, "percent_of_their_mean": 12}, "zero-point_change_eV": 0.03, "rates": {"100 °C": {"prefactor_THz": 0.88, "log10_of_the_rate_per_second": {"r²SCAN": 0.9, "HSE06": -0.5, "DD-PBE0": -0.4, "HISS": 0.4, "HSE06, relaxed": -0.5}, "range_in_decades": 1.5}, "250 °C": {"prefactor_THz": 1.1, "log10_of_the_rate_per_second": {"r²SCAN": 4.2, "HSE06": 3.2, "DD-PBE0": 3.2, "HISS": 3.8, "HSE06, relaxed": 3.1}, "range_in_decades": 1.1}, "400 °C": {"prefactor_THz": 1.2, "log10_of_the_rate_per_second": {"r²SCAN": 6.0, "HSE06": 5.2, "DD-PBE0": 5.2, "HISS": 5.7, "HSE06, relaxed": 5.2}, "range_in_decades": 0.8}}}]}, {"charge": "0", "start": {"vacant_O_site_in_the_perfect_film": {"its_metals_(and_how_many_O_each_has)": "Ga at 1.88 Å (5 O), Zn at 1.93 Å (4 O), In at 2.06 Å (5 O)", "Bader_charge_e": -1.28, "electron's_potential_energy_over_the_mean_at_O_eV": 0.28}, "trapped_electrons": {"of_the_highest_filled_level": "In with 4 O has 24% (and gains 0.71 e), Zn with 4 O has 5% (and gains 0.08 e)", "closest_of_those_metals": "In–Zn at 3.69 Å, against 3.80 in the perfect film"}}, "search": "13 relaxations at neighbouring places, 10 NEBs and 12 saddles", "ionising": "It can give electrons to the conduction band. In r²SCAN the lowest such way found has its top 0.69 eV over the start. That is only an upper bound, and has no rate, since the band lies well over its true edge at this k-point. That way is lower than any hop that was found at this charge, so in r²SCAN it would probably ionise first.", "hops": [{"hop": "the vacancy moves", "saddles_on_the_way": 1, "film's_change": {"furthest_move": "O by 3.70 Å", "move_over_0.5_Å": "2 O", "bonds_broken": "1 Ga–O and 4 Zn–O", "bonds_made": "1 In–O, 1 Ga–O and 2 Zn–O"}, "saddle": {"its_unstable_mode_moves_most": "O", "moving_O's_metals": "Zn at 2.01 Å (4 O), Zn at 2.08 Å (5 O), Ga at 2.16 Å (4 O), In at 2.25 Å (5 O)", "atoms_within_3.5_Å_of_the_moving_O_xyz": "O 0.00 0.00 0.00; Zn 0.41 1.97 0.03; Zn 1.74 -0.58 -0.99; Ga -0.70 0.47 -1.98; In -0.09 -0.14 2.24; O -0.63 1.89 1.80; O 2.33 1.32 -0.61; O 0.61 -0.67 -2.64; O 1.30 -2.66 -0.66; Zn -2.46 1.70 1.20; O -2.11 -0.86 2.36; O -2.41 -0.26 -2.27; O 2.56 0.57 2.15; Ga 1.16 -3.05 1.13", "imaginary_wavenumber_cm⁻¹": 199}, "end": {"trapped_electrons": {"of_the_highest_filled_level": "Ga with 3 O has 20% (and gains 0.75 e), Zn with 3 O has 16% (and gains 0.38 e)", "closest_of_those_metals": "Ga–Zn at 2.49 Å, against 3.28 in the perfect film"}, "metals_about_the_emptied_site": "GaZn3"}, "end_over_the_start_eV": {"r²SCAN": -0.24, "HSE06": -0.27, "DD-PBE0": -0.31, "HISS": -0.4, "HSE06, relaxed": -0.26}, "barrier_eV": {"r²SCAN": 1.38, "HSE06": 1.67, "DD-PBE0": 1.78, "HSE06, relaxed": 1.69}, "barrier's_range_across_methods": {"eV": 0.4, "percent_of_their_mean": 24}, "zero-point_change_eV": -0.09, "rates": {"100 °C": {"prefactor_THz": 370.0, "log10_of_the_rate_per_second": {"DD-PBE0": -9.5}}, "250 °C": {"prefactor_THz": 260.0, "log10_of_the_rate_per_second": {"DD-PBE0": -2.7}}, "400 °C": {"prefactor_THz": 220.0, "log10_of_the_rate_per_second": {"DD-PBE0": 1.0}}}, "notes": ["At the saddle, in HISS, the electrons lie in the conduction band, so there is no value.", "At the saddle, in r²SCAN, HSE06 and relaxed HSE06, the highest filled level lies over the conduction edge or within 0.3 eV of it, so in a larger cell the band may take its electrons.", "At the saddle, in HISS, two electrons are unpaired, though the structure was found without spin.", "At the saddle, the program warns of gap_may_close in HISS and relaxed HSE06."]}], "notes": ["At the start, in r²SCAN, the highest filled level lies over the conduction edge or within 0.3 eV of it, so in a larger cell the band may take its electrons."]}], "note_on_the_runs": "A run of rough relaxations has up to four, with the time of all and the steps of the longest.", "run_times": ["rough r²SCAN relaxations of a search, in our DFT code, 10 runs (155 atoms): 81 to 342 s each on 8 vCPUs (AMD EPYC).", "rough r²SCAN bands, with their saddles and descents, in our DFT code, 64 runs (155 atoms): 130 to 1,272 s each on 8 vCPUs (AMD EPYC, Intel Xeon).", "r²SCAN saddle search and single point, in our DFT code, 7 runs (155 atoms): 239 to 534 s each on 8 vCPUs (AMD EPYC, Intel Xeon).", "single points in HSE06, DD-PBE0, HISS, with the search for lower states, in our DFT code, 4 runs (155 atoms): 42 to 267 s each on one H100.", "HSE06 saddle search and single point, in our DFT code, 3 runs (155 atoms): 31 to 34 s each on one H100.", "r²SCAN relaxation and single point, in our DFT code, 4 runs (155 atoms): 192 to 217 s each on 8 vCPUs (AMD EPYC).", "single points in HSE06, DD-PBE0, HISS, with the search for lower states, in our DFT code, 4 runs (155 atoms): 40 to 62 s each on one H200.", "HSE06 relaxation and single point, in our DFT code, 3 runs (155 atoms): 22 to 34 s each on one H200.", "the whole cell's rough r²SCAN force constants, by finite differences, in our DFT code, 3 runs (155 atoms): 140 to 169 s each on one H200.", "the whole cell's rough r²SCAN force constants, by finite differences, in our DFT code, 5 runs (155 atoms): 159 to 174 s each on one H100.", "HSE06 saddle search and single point, in our DFT code (155 atoms): 30 s on one H200.", "HSE06 relaxation and single point, in our DFT code (155 atoms): 29 s on one H100.", "single points in r²SCAN, HSE06, DD-PBE0, HISS, with the search for lower states, in our DFT code, 3 runs (155 atoms): 41 to 83 s each on one H100."]}